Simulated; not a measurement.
{"material": "Fd-3m C(111) on P-3m1 SrMg₂Bi₂(10-11)", "family": "junctions of semiconductors and insulators", "design": {"substrate": "SrMg2Bi2", "film": "C", "fit": 1}, "method": "One abrupt interface between two stoichiometric slabs in vacuum, at 0 K, with the film strained to the substrate. Indices are on the axes of each space group's standard setting. Each crystal was relaxed beforehand in r²SCAN+rVV10 in VASP. The learned potential PET-MAD ranked its faces and endings, and with D3 chose the arrangement, and but for magnetic metals and some other magnets set the film's thinning and inner displacements and each slab's far face, which DFT holds as they are. r²SCAN+rVV10 in our DFT code (PAW, 480 eV, dipole correction) relaxed up to 6 Å on each side of the interface, and the same atoms of each slab alone, for up to three pairs of endings. The values are those of the pair with the highest work of separation less the cost of its two cuts, which is the potential's less what the bare slabs gain in DFT. Band edges are those of the unstrained bulk crystals in HSE06, plus any spin–orbit shift, lined up by the atoms' potentials in each slab's middle, and followed to the interface along any field there. The spin–orbit shifts of SrMg₂Bi₂ are HSE06's own, on that build. They're how far the whole zone's edges move, against the mean potential, when the coupling is turned on.", "check_against_measurements": {"summary": "The valence offsets were compared with published measurements on 103 pairs, whatever face was measured, and the conduction offsets on 40, many of them derived from measured gaps. They were 0.91 and 0.93 eV off (root mean square). Half of the valence offsets were within 0.38 eV, but 19 missed by over 1 eV, and the worst by 3.9 eV. Sorted afterwards, those with a face that is said to be made neutral by a partly filled plane, or with a warning of a field, did no better than predicting no change, and those with a gap of over 6 eV were about 1.2 eV off. The work and the dipole are unchecked. About a fifth of the library was added after this comparison: most of its magnets, ordered alloys and semimetals, every crystal of over 24 atoms, and those with Pr, Nd or a noble gas.", "properties": {"valence offset": {"bar": "missed, with a mean error in a change of 0.92 eV, against a bar of 0.35 and 1.76 for predicting no change", "least_change_taken_as_resolved": "0.95 eV"}, "conduction offset": {"bar": "missed, with a mean error in a change of 0.70 eV, against a bar of 0.35 and 1.42 for predicting no change", "least_change_taken_as_resolved": "0.95 eV"}}}, "known_limit": "Our DFT code often warns that a k-mesh, which is shifted off Γ, lacks the crystal's symmetry. For 107 bulk crystals with that warning, the HSE06 gaps were within 0.1 eV of VASP's. Its effect on the slabs is untested.", "warnings": ["Nothing tests how far the two crystals would react in time, or whether this interface could be grown. Other faces, endings or oxygen contents can give very different values."], "caution": "Some of these results are doubtful; see the notes after them.", "substrate": {"formula": "SrMg2Bi2", "space_group": "P-3m1", "lattice_lengths_A": [4.796, 4.796, 7.939], "face": "(10-11)", "cells_in_the_ending": 1, "outer_planes_before_relaxing": "Mg, SrBi at 0.9 Å, Bi at 1.4 Å, Mg at 2.1 Å", "on_the_relaxed_bare_face": "each element's outermost atom lies at a depth of 0.0 Å for Mg, 0.3 Å for Bi and 0.8 Å for Sr", "hse06_gap_eV": 0.48, "r2scan_rvv10_gap_without_spin_orbit_coupling_eV": 1.14, "spin_orbit_coupling_included": true, "bare_ionisation_energy_eV": 3.32, "bare_electron_affinity_eV": 2.84}, "film": {"formula": "C", "space_group": "Fd-3m", "lattice_lengths_A": [3.559, 3.559, 3.559], "face": "(111)", "cells_in_the_ending": 1, "outer_planes_before_relaxing": "C, C at 0.5 Å, C at 2.1 Å, C at 2.6 Å", "note": "The lattice lengths are the unstrained crystal's, and the bare levels the strained film's.", "hse06_gap_eV": 5.3, "r2scan_rvv10_gap_without_spin_orbit_coupling_eV": 4.34, "spin_orbit_coupling_included": false, "bare_ionisation_energy_eV": 6.25, "bare_electron_affinity_eV": 0.95}, "fit": "8 cells of C(111) on 1 of SrMg₂Bi₂(10-11), with [10-1] along [1-210], in 43.0 Å² and 150 atoms; the film is strained by +2.8% and −4.7% in the plane and +0.2% along its normal", "values": {"valence_offset_eV": null, "conduction_offset_eV": null, "work_of_separation_J_per_m2": null, "shortest_distance_across_A": 2.28, "interface_dipole_eV": null, "alignment": null}, "standard_errors": {}, "definitions": {"valence_offset_eV": "The film's valence edge less the substrate's.", "conduction_offset_eV": "The film's conduction edge less the substrate's.", "work_of_separation_J_per_m2": "The energy to part the interface into two relaxed slabs, with the film still strained.", "shortest_distance_across_A": "The shortest distance between an atom of the substrate and one of the film.", "interface_dipole_eV": "How far joining raises the film's levels against the substrate's, from where a common vacuum level puts them."}, "search": ["SrMg₂Bi₂ ends, before relaxing and in one cell of its face, in Mg, SrBi at 0.9 Å, Bi at 1.4 Å, Mg at 2.1 Å", "C ends, before relaxing and in one cell of its face, in C, C at 0.5 Å, C at 2.1 Å, C at 2.6 Å", "the far face of C, away from the interface, is capped with hydrogen, which the count of atoms includes"], "other_endings": [], "bonding": "shortest distance across 2.28 Å (C–Mg, the film's atom first); contacts within 1.17 times their covalent radii and 0.7 Å of both atoms' shortest: C–Mg 16.3 per nm² at 2.28–2.40 Å, C–Bi 4.7 per nm² at 2.37–2.48 Å, C–Sr 9.3 per nm² at 2.60–3.07 Å", "structure": {"cell_A": [[4.796, 0.0, 0.0], [-2.398, 8.96, 0.0], [0.0, 0.0, 50.4]], "symbols": "Mg Bi Sr Bi Mg Mg Bi Sr Bi Mg Mg Bi Sr Bi Mg Mg Bi Sr Bi Mg Mg Bi Sr Bi Mg Mg Bi Sr Bi Mg C C C C C C C C C C C C C C H C C C C C C C C C C C C C C H C C C C C C C C C C C C C C H C C C C C C C C C C C C C C H C C C C C C C C C C C C C C H C C C C C C C C C C C C C C H C C C C C C C C C C C C C C H C C C C C C C C C C C C C C H", "substrate_atoms": 30, "positions_from_the_learned_potential_A": [[2.39, 4.41, 7.54], [-0.01, 5.91, 7.83], [2.39, 8.33, 8.27], [2.39, 1.74, 8.43], [-0.0, 3.17, 9.31], [0.0, 6.27, 10.77], [2.4, 7.78, 11.6], [2.4, 1.26, 11.91], [-0.0, 3.68, 12.2], [2.4, 5.18, 12.98], [2.4, 8.22, 14.51], [2.4, 0.76, 15.29], [0.0, 3.18, 15.59], [2.4, 5.61, 15.88], [0.0, 7.1, 16.66], [2.4, 1.19, 18.19], [0.0, 2.68, 18.97], [2.4, 5.11, 19.27], [-0.0, 7.54, 19.56], [0.0, 0.07, 20.34], [-0.0, 3.12, 21.87], [2.4, 4.61, 22.65], [0.01, 6.91, 23.11], [0.02, 0.42, 23.2], [2.42, 1.93, 23.81], [2.46, 6.29, 27.12], [0.06, 7.77, 26.54], [0.06, 1.07, 26.61], [2.46, 3.41, 26.39], [0.07, 4.69, 27.17], [2.47, 4.61, 41.76], [-1.13, 5.37, 41.27], [-1.13, 5.38, 39.73], [3.67, 3.89, 39.21], [3.67, 3.89, 37.68], [2.47, 4.64, 37.16], [2.47, 4.64, 35.62], [-1.13, 5.39, 35.1], [-1.13, 5.39, 33.56], [3.67, 3.89, 33.04], [3.67, 3.9, 31.5], [2.46, 4.65, 30.99], [2.47, 4.68, 29.4], [-1.13, 5.43, 28.94], [2.47, 4.61, 42.86], [-1.13, 6.85, 41.76], [0.07, 7.61, 41.27], [0.07, 7.62, 39.73], [0.07, 6.13, 39.21], [0.07, 6.13, 37.68], [-1.13, 6.88, 37.16], [-1.13, 6.88, 35.62], [0.07, 7.63, 35.1], [0.07, 7.63, 33.56], [0.07, 6.13, 33.04], [0.07, 6.14, 31.51], [-1.13, 6.9, 31.0], [-1.13, 6.91, 29.42], [0.07, 7.67, 28.94], [-1.13, 6.85, 42.86], [0.07, 4.61, 41.76], [1.27, 5.37, 41.27], [1.27, 5.38, 39.73], [1.27, 3.89, 39.21], [1.27, 3.89, 37.68], [0.07, 4.64, 37.16], [0.07, 4.64, 35.62], [1.27, 5.39, 35.1], [1.27, 5.39, 33.56], [1.27, 3.89, 33.04], [1.27, 3.9, 31.5], [0.07, 4.65, 31.0], [0.07, 4.68, 29.42], [1.27, 5.44, 28.95], [0.07, 4.61, 42.86], [1.27, 6.85, 41.76], [2.47, 7.61, 41.27], [2.47, 7.62, 39.73], [2.47, 6.13, 39.21], [2.47, 6.13, 37.68], [1.27, 6.88, 37.16], [1.27, 6.88, 35.62], [2.47, 7.63, 35.1], [2.47, 7.63, 33.56], [2.47, 6.13, 33.04], [2.47, 6.14, 31.5], [1.26, 6.9, 31.0], [1.28, 6.92, 29.42], [2.47, 7.67, 28.96], [1.27, 6.85, 42.86], [0.07, 0.13, 41.76], [1.27, 0.89, 41.27], [1.27, 0.9, 39.73], [-1.13, 8.37, 39.21], [-1.13, 8.37, 37.68], [0.07, 0.16, 37.16], [0.07, 0.16, 35.62], [1.27, 0.91, 35.1], [1.27, 0.91, 33.56], [-1.13, 8.37, 33.04], [-1.13, 8.39, 31.5], [0.07, 0.17, 31.02], [0.07, 0.19, 29.35], [1.26, 0.95, 28.98], [0.07, 0.13, 42.86], [2.47, 0.13, 41.76], [3.67, 0.89, 41.27], [3.67, 0.9, 39.73], [1.27, 8.37, 39.21], [1.27, 8.37, 37.68], [2.47, 0.16, 37.16], [2.47, 0.16, 35.62], [3.67, 0.91, 35.1], [3.67, 0.91, 33.56], [1.27, 8.37, 33.04], [1.27, 8.39, 31.5], [2.46, 0.18, 31.01], [2.46, 0.21, 29.39], [3.66, 0.95, 28.98], [2.47, 0.13, 42.86], [3.67, 2.37, 41.76], [0.07, 3.13, 41.27], [0.07, 3.14, 39.73], [0.07, 1.65, 39.21], [0.07, 1.65, 37.68], [3.67, 2.4, 37.16], [3.67, 2.4, 35.62], [0.07, 3.15, 35.1], [0.07, 3.15, 33.56], [0.07, 1.65, 33.04], [0.07, 1.67, 31.49], [3.66, 2.42, 31.0], [3.67, 2.43, 29.36], [0.07, 3.19, 28.94], [3.67, 2.37, 42.86], [1.27, 2.37, 41.76], [2.47, 3.13, 41.27], [2.47, 3.14, 39.73], [2.47, 1.65, 39.21], [2.47, 1.65, 37.68], [1.27, 2.4, 37.16], [1.27, 2.4, 35.62], [2.47, 3.15, 35.1], [2.47, 3.15, 33.56], [2.47, 1.65, 33.04], [2.47, 1.67, 31.5], [1.27, 2.41, 31.0], [1.26, 2.43, 29.37], [2.46, 3.19, 28.91], [1.27, 2.37, 42.86]], "relaxed_positions_A": [[2.39, 4.41, 7.54], [-0.01, 5.91, 7.83], [2.39, 8.33, 8.27], [2.39, 1.74, 8.43], [-0.0, 3.17, 9.31], [0.0, 6.27, 10.77], [2.4, 7.78, 11.6], [2.4, 1.26, 11.91], [0.0, 3.68, 12.2], [2.4, 5.18, 12.98], [2.4, 8.22, 14.51], [2.4, 0.76, 15.29], [0.0, 3.18, 15.59], [2.4, 5.61, 15.88], [0.0, 7.1, 16.66], [2.4, 1.19, 18.19], [0.0, 2.68, 18.97], [2.4, 5.11, 19.27], [0.0, 7.54, 19.56], [0.0, 0.07, 20.34], [0.0, 3.12, 21.87], [2.4, 4.61, 22.65], [0.0, 6.95, 23.02], [0.01, 0.43, 23.22], [2.41, 1.93, 23.8], [2.45, 6.28, 27.08], [0.05, 7.83, 26.51], [0.05, 1.13, 26.64], [2.45, 3.39, 26.36], [0.05, 4.75, 27.06], [2.45, 4.62, 41.69], [-1.15, 5.38, 41.2], [-1.15, 5.39, 39.66], [3.65, 3.9, 39.14], [3.65, 3.9, 37.61], [2.45, 4.65, 37.09], [2.45, 4.65, 35.55], [-1.15, 5.4, 35.03], [-1.15, 5.4, 33.49], [3.65, 3.91, 32.97], [3.65, 3.91, 31.42], [2.45, 4.66, 30.91], [2.45, 4.69, 29.33], [-1.15, 5.45, 28.87], [2.45, 4.62, 42.79], [-1.15, 6.86, 41.69], [0.05, 7.62, 41.2], [0.05, 7.63, 39.66], [0.05, 6.14, 39.14], [0.05, 6.14, 37.61], [-1.15, 6.89, 37.09], [-1.15, 6.89, 35.55], [0.05, 7.64, 35.03], [0.05, 7.64, 33.49], [0.05, 6.15, 32.97], [0.05, 6.15, 31.43], [-1.15, 6.9, 30.92], [-1.15, 6.93, 29.35], [0.05, 7.68, 28.88], [-1.14, 6.86, 42.79], [0.05, 4.62, 41.69], [1.25, 5.38, 41.2], [1.25, 5.39, 39.66], [1.25, 3.9, 39.14], [1.25, 3.9, 37.61], [0.05, 4.65, 37.09], [0.05, 4.65, 35.55], [1.25, 5.4, 35.03], [1.25, 5.4, 33.49], [1.25, 3.91, 32.97], [1.25, 3.91, 31.42], [0.05, 4.66, 30.92], [0.05, 4.69, 29.34], [1.26, 5.45, 28.87], [0.05, 4.62, 42.79], [1.25, 6.86, 41.69], [2.45, 7.62, 41.2], [2.45, 7.63, 39.66], [2.45, 6.14, 39.14], [2.45, 6.14, 37.61], [1.25, 6.89, 37.09], [1.25, 6.89, 35.55], [2.45, 7.64, 35.03], [2.45, 7.64, 33.49], [2.45, 6.15, 32.97], [2.45, 6.15, 31.43], [1.25, 6.91, 30.92], [1.25, 6.93, 29.35], [2.45, 7.68, 28.93], [1.25, 6.86, 42.79], [0.05, 0.14, 41.69], [1.25, 0.9, 41.2], [1.25, 0.91, 39.66], [-1.15, 8.38, 39.14], [-1.15, 8.38, 37.61], [0.05, 0.17, 37.09], [0.05, 0.17, 35.55], [1.25, 0.92, 35.03], [1.25, 0.92, 33.49], [-1.15, 8.39, 32.97], [-1.15, 8.39, 31.43], [0.05, 0.19, 30.94], [0.05, 0.21, 29.25], [1.27, 0.95, 28.94], [0.05, 0.14, 42.79], [2.45, 0.14, 41.69], [3.65, 0.9, 41.2], [3.65, 0.91, 39.66], [1.25, 8.38, 39.14], [1.25, 8.38, 37.61], [2.45, 0.17, 37.09], [2.45, 0.17, 35.55], [3.65, 0.92, 35.03], [3.65, 0.92, 33.49], [1.25, 8.39, 32.97], [1.25, 8.39, 31.43], [2.45, 0.18, 30.93], [2.45, 0.2, 29.35], [3.64, 0.96, 28.94], [2.45, 0.14, 42.79], [3.65, 2.38, 41.69], [0.05, 3.14, 41.2], [0.05, 3.15, 39.66], [0.05, 1.66, 39.14], [0.05, 1.66, 37.61], [3.65, 2.41, 37.09], [3.65, 2.41, 35.55], [0.05, 3.16, 35.03], [0.05, 3.16, 33.49], [0.05, 1.67, 32.97], [0.05, 1.68, 31.41], [3.64, 2.43, 30.92], [3.65, 2.44, 29.3], [0.05, 3.2, 28.91], [3.65, 2.38, 42.79], [1.25, 2.38, 41.69], [2.45, 3.14, 41.2], [2.45, 3.15, 39.66], [2.45, 1.66, 39.14], [2.45, 1.66, 37.61], [1.25, 2.41, 37.09], [1.25, 2.41, 35.55], [2.45, 3.16, 35.03], [2.45, 3.16, 33.49], [2.45, 1.67, 32.97], [2.45, 1.67, 31.43], [1.26, 2.43, 30.92], [1.25, 2.44, 29.29], [2.45, 3.2, 28.83], [1.25, 2.38, 42.79]], "largest_force_eV_per_A": 0.145}, "notes_on_the_results": {"warnings": ["Alone, the slab of C has states deep in its gap, as a face that isn't fully reconstructed does. Its bare levels, the dipole and the work may therefore be far from a real surface's, and so may the line-up where the crystals hardly bond.", "The joined cell has next to no gap in r²SCAN, so the offsets depend on how the states there are filled.", "The joined cell has rearranged, moving an atom of Mg in SrMg₂Bi₂ by 2.0 Å, and another search could end elsewhere.", "The comparison with measurements had no search of the whole zone, and took every spin–orbit shift from r²SCAN, so it doesn't test how the edges of SrMg₂Bi₂ are found here."], "why_null": "Values of work_of_separation_J_per_m2, valence_offset_eV, conduction_offset_eV, interface_dipole_eV and alignment that aren't known to be sound are left out."}, "run_times": ["structure search with the learned potential PET-MAD and D3 (150 atoms): 855 s on 16 vCPUs (AMD EPYC).", "r²SCAN+rVV10 potentials and edges of a bulk crystal in our DFT code, 2 runs (2 to 5 atoms): 5 to 7 s each on 16 vCPUs (AMD EPYC).", "HSE06 band edges of a bulk crystal in our DFT code, 2 runs (2 to 5 atoms): 4 to 10 s each on 16 vCPUs (AMD EPYC).", "r²SCAN+rVV10 relaxation of a slab in our DFT code, 3 runs (30 to 150 atoms): 50 to 795 s each on 16 vCPUs (Intel Xeon).", "r²SCAN+rVV10 single point of a slab in our DFT code, 3 runs (30 to 150 atoms): 85 to 391 s each on 16 vCPUs (Intel Xeon).", "HSE06 band edges of SrMg₂Bi₂, at listed points and over the zone, in our DFT code (5 atoms): 22 s on 16 vCPUs (Intel Xeon).", "HSE06 band edges of SrMg₂Bi₂ over the zone, without and with spin–orbit coupling, each started from r²SCAN, in our DFT code (5 atoms): 219 s on 16 vCPUs (Intel Xeon).", "HSE06 band edges of C, at listed points and over the zone, in our DFT code (2 atoms): 6 s on 16 vCPUs (AMD EPYC)."]}